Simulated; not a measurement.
{"solid": "Ta3B4", "about": "A crystal that was tested as a rival to conductors in their atomic layer deposition. It may be unstable, or no solid at these temperatures. It was relaxed from a database's structure, with no shaking. No other forms were searched, so this needn't be the lowest or the usual one.", "method": "Plane-wave PAW DFT, with no Hubbard U or spin–orbit coupling. rev-vdW-DF2 made the structures, and the other functionals are single points on those. Each energy had a search for lower electronic states, and is extrapolated to no smearing. optB88-vdW is close kin to rev-vdW-DF2, so their agreement shows little, and RPBE has no dispersion, which leaves layered and molecular crystals strained or unbound. Every functional's thermal terms come from rev-vdW-DF2's harmonic phonons (by phonopy), at a fixed volume, with no electronic, magnetic or configurational entropy. Melting, sublimation and other changes of phase are ignored.", "lab_check": "This sort of solid hasn't been checked against measurements here.", "formation_in_eV_an_atom": {"from": "solid Ta and α-boron", "static_energy": {"rev-vdW-DF2": -0.773, "r²SCAN+rVV10": -0.841, "optB88-vdW": -0.719, "RPBE": -0.764}, "agreement_on_that": "The methods agree on the sign, and range over 0.12 eV an atom, or 16% of their mean.", "enthalpy_at_298_K": {"rev-vdW-DF2": -0.782, "r²SCAN+rVV10": -0.851, "optB88-vdW": -0.729, "RPBE": -0.773}, "free_energy_at_200_°C": {"rev-vdW-DF2": -0.765, "r²SCAN+rVV10": -0.834, "optB88-vdW": -0.711, "RPBE": -0.756}, "free_energy_at_300_°C": {"rev-vdW-DF2": -0.762, "r²SCAN+rVV10": -0.831, "optB88-vdW": -0.708, "RPBE": -0.753}, "free_energy_at_400_°C": {"rev-vdW-DF2": -0.759, "r²SCAN+rVV10": -0.828, "optB88-vdW": -0.705, "RPBE": -0.75}}, "in_rev-vdW-DF2": {"space_group": "Immm (71)", "volume_in_Å³_an_atom": 10.34, "shortest_distances_in_Å": {"B–B": 1.798, "B–Ta": 2.367, "Ta–Ta": 2.908}, "structure": {"cell": {"a_Å": 3.134, "b_Å": 3.294, "c_Å": 7.371, "alpha": 102.913, "beta": 102.274, "gamma": 90.0}, "fractional_positions": "Ta 0.3147 0.8147 0.6293; Ta 0.6853 0.1853 0.3707; Ta 0.0000 0.0000 0.0000; B 0.5641 0.5641 0.1282; B 0.4359 0.4359 0.8718; B 0.1334 0.6334 0.2667; B 0.8666 0.3666 0.7333"}, "phonons": {"atoms_in_the_supercell": 56, "highest_in_cm⁻¹_with_no_LO–TO_splitting": 756, "zero_point_energy_in_eV_an_atom": 0.075, "entropy_at_298_K_in_J/K_a_mole_of_formula_units": 122.0}}, "run_times": ["rev-vdW-DF2 relaxation of a crystal (7 atoms): 17 s on 16 vCPUs (AMD EPYC).", "rev-vdW-DF2 single point, with a search for lower electronic states (7 atoms): 23 s on 16 vCPUs (AMD EPYC).", "r²SCAN+rVV10 single point, with a search for lower electronic states (7 atoms): 34 s on 16 vCPUs (AMD EPYC).", "optB88-vdW single point, with a search for lower electronic states (7 atoms): 22 s on 16 vCPUs (AMD EPYC).", "RPBE single point, with a search for lower electronic states (7 atoms): 22 s on 16 vCPUs (AMD EPYC).", "rev-vdW-DF2 forces for phonopy's finite displacements, in the DFT code (56 atoms): 442 s on 16 vCPUs (AMD EPYC)."]}